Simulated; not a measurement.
{"formula": "Sc3Te4", "space_group": "Pbam", "property": "Bader charges", "method": {"name": "r²SCAN+rVV10, with Bader's analysis of the density", "program": "our DFT code", "known_error": "In our tests on over 100 crystals, our DFT code's and VASP's mean charges of an element differed by 0.01 e in the median, and by about 0.3 e at most, in perchlorates, where our DFT code's match a calculation with all the electrons."}, "notes": ["Sites are numbered by element in the order of the structure's list, and are given only where an element's atoms differ by 0.05 e or more.", "A Bader charge is not an oxidation state: in a salt it's usually smaller, and in an alloy it also counts how the atoms share the space.", "Our own script averages the atoms' charges, and gives any maximum of the density on a bond between two like atoms of a non-metal or metalloid to those atoms.", "Electrons between the atoms, as in an electride, count as an atom's unless the density has a maximum there.", "The values leave out spin–orbit coupling."], "values": {"mean_charges_e": {"Sc": 1.61, "Te": -1.21}, "charges_of_unlike_sites_e": {"Sc1": 1.67, "Sc2": 1.58, "Te1": -1.25, "Te2": -1.16}, "mean_basin_volumes_Å3": {"Sc": 12.0, "Te": 40.8}}, "structure": {"cell": {"a": 6.763, "b": 14.269, "c": 4.129}, "sites": [["Sc", "2a", 0, 0, 0], ["Sc", "4h", 0.0137, 0.2471, 0.5], ["Te", "4g", 0.2337, 0.6626, 0], ["Te", "4h", 0.2444, 0.9162, 0.5]], "relaxed_in": "r²SCAN+rVV10", "starting_structure": "a guess, made by putting other elements into another crystal's structure, and relaxing or resizing it with learned potentials"}, "ground_state": {"method": "r²SCAN+rVV10", "program": "our DFT code", "energy_above_hull_meV_per_atom": 0, "magnetic_order": "none"}, "run_times": {"this_property": ["Our DFT code, r²SCAN+rVV10 single point with Bader charges (14 atoms, 240 k-points): 25 s on 16 vCPUs (Intel Xeon)."]}}